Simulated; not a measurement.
{"series": "Adsorption of the compounds MCl3 on Si(100)-(2×1), with one Cl on each dimer atom", "what_changes": "the central atom M", "about": "These values are gathered from the members' own records, and the series may have further members that aren't given here. A pair of members is compared in the methods that have both. The methods disagree on it if two put it in opposite orders, each by more than any stated margin, and it's otherwise too close to tell if one is within that margin. Signs are counted likewise. A percentage is null where the mean size is within the margin. Agreement between methods doesn't show that they're right.", "quantities": [{"quantity": "adsorption energy, in eV", "methods_and_checks": ["Plane-wave PAW DFT, with one adsorbate in a periodic slab's cell. A learned potential proposed the poses, r²SCAN+rVV10 relaxed the best, and the other functionals took its lowest structure, which they relaxed again on metals and left as it was elsewhere, so another form may be lower in them. Each value is for the lowest structure found in which the adsorbate stays whole, counted from the clean slab and the free adsorbate, and is negative for binding. A member that reacted in every start, or in effect in its lowest structure, is missing. Reactions weren't searched for and no barrier was calculated, so a member with no remark on a lower product may be only metastable too. Members can also differ in their cell, as each one's coverage shows, and unlike surfaces in their slab's thickness and in how fully they're ended."], "members": [{"member": "BCl3", "note": "0.8 per nm²; no bond to the surface; its class is unchecked against measurements", "r²SCAN+rVV10": -0.25, "rev-vdW-DF2": -0.23, "RPBE-D3": -0.22, "HSE06-D3": -0.3, "ωB97M-V": -0.29}, {"member": "AlCl3", "note": "0.8 per nm²; Al bonded to the surface's Cl at 2.56 Å; counted from the monomer, though its vapour can be largely dimers; its class is unchecked against measurements", "r²SCAN+rVV10": -0.48, "rev-vdW-DF2": -0.41, "RPBE-D3": -0.33, "HSE06-D3": -0.57, "ωB97M-V": -0.5}, {"member": "PCl3", "note": "0.8 per nm²; no bond to the surface; its class is unchecked against measurements", "r²SCAN+rVV10": -0.3, "rev-vdW-DF2": -0.27, "RPBE-D3": -0.25, "HSE06-D3": -0.37, "ωB97M-V": -0.34}, {"member": "GaCl3", "note": "0.8 per nm²; Ga partly bonded to the surface's Cl at 2.80 Å; counted from the monomer, though its vapour can be largely dimers; its class is unchecked against measurements", "r²SCAN+rVV10": -0.41, "rev-vdW-DF2": -0.34, "RPBE-D3": -0.28, "HSE06-D3": -0.48, "ωB97M-V": -0.43}, {"member": "InCl3", "note": "0.8 per nm²; In partly bonded to the surface's Cl at 2.84 Å; counted from the monomer, though its vapour can be largely dimers; its class is unchecked against measurements", "r²SCAN+rVV10": -0.52, "rev-vdW-DF2": -0.42, "RPBE-D3": -0.36, "HSE06-D3": -0.59, "ωB97M-V": -0.53}], "agreement": {"margin": 0.05, "all methods": {"on_each_member's_sign": {"agree": 5, "disagree": 0}, "on_each_pair's_order": {"agree": 6, "disagree": 0, "too_close_to_tell": 4}}, "rev-vdW-DF2 against r²SCAN+rVV10": {"on_each_member's_sign": {"agree": 5, "disagree": 0}, "on_each_pair's_order": {"agree": 8, "disagree": 0, "too_close_to_tell": 2}, "mean_difference": 0.058, "mean_absolute_difference_as_percent_of_the_mean_size": 14.8, "mean_absolute_difference_in_changes_between_members_as_percent_of_their_mean_size": 27.8}, "RPBE-D3 against r²SCAN+rVV10": {"on_each_member's_sign": {"agree": 5, "disagree": 0}, "on_each_pair's_order": {"agree": 6, "disagree": 0, "too_close_to_tell": 4}, "mean_difference": 0.104, "mean_absolute_difference_as_percent_of_the_mean_size": 26.5, "mean_absolute_difference_in_changes_between_members_as_percent_of_their_mean_size": 50.0}, "HSE06-D3 against r²SCAN+rVV10": {"on_each_member's_sign": {"agree": 5, "disagree": 0}, "on_each_pair's_order": {"agree": 8, "disagree": 0, "too_close_to_tell": 2}, "mean_difference": -0.07, "mean_absolute_difference_as_percent_of_the_mean_size": 17.9, "mean_absolute_difference_in_changes_between_members_as_percent_of_their_mean_size": 11.1}, "ωB97M-V against r²SCAN+rVV10": {"on_each_member's_sign": {"agree": 5, "disagree": 0}, "on_each_pair's_order": {"agree": 8, "disagree": 0, "too_close_to_tell": 2}, "mean_difference": -0.026, "mean_absolute_difference_as_percent_of_the_mean_size": 6.6, "mean_absolute_difference_in_changes_between_members_as_percent_of_their_mean_size": 11.1}}}]}